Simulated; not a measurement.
{"formula": "Hf4Pd15Au", "space_group": "P4/mmm", "property": "plasma frequency and Fermi velocity", "method": {"name": "r²SCAN", "program": "The DFT code and BoltzTraP2 26.3.1", "known_error": "In our tests on 28 metals, its plasma frequencies missed the measured ones by 13% in the median and were mostly too high, most of all in the magnets Fe and FeSn, at 1.7 and 2.6 times the measured."}, "notes": ["BoltzTraP2 interpolated the bands from 180 irreducible k-points. The sums over the Fermi surface are at 300 K, without spin–orbit coupling. The plasma frequency is Drude's, unscreened. All electrons are taken to have one mean free path λ, which isn't calculated. Correlations that make electrons heavier are left out."], "values": {"plasma_frequency_eV": 3.46, "rms_fermi_velocity_1e5_m_per_s": 6.12, "resistivity_times_mean_free_path_1e-16_ohm_m2": 27.4, "lowest_plasma_frequency_eV": 2.15, "highest_plasma_frequency_eV": 3.95, "resistivity_times_mean_free_path_along_best_axis_1e-16_ohm_m2": 21.4, "resistivity_times_mean_free_path_along_worst_axis_1e-16_ohm_m2": 62.3}, "structure": {"cell": {"a": 3.978, "c": 19.924}, "sites": [["Hf", "2g", 0, 0, 0.1962], ["Hf", "2g", 0, 0, 0.3994], ["Pd", "1c", 0.5, 0.5, 0], ["Pd", "2e", 0, 0.5, 0.5], ["Pd", "2h", 0.5, 0.5, 0.2025], ["Pd", "2h", 0.5, 0.5, 0.4006], ["Pd", "4i", 0, 0.5, 0.1035], ["Pd", "4i", 0, 0.5, 0.3014], ["Au", "1a", 0, 0, 0]], "relaxed_in": "r²SCAN", "starting_structure": "a guess, made by putting other elements into another crystal's structure, and relaxing or resizing it with learned potentials"}, "ground_state": {"method": "r²SCAN", "program": "dft", "energy_above_hull_meV_per_atom": 0, "magnetic_order": "none"}, "notes_on_the_results": {"notes": ["The plasma frequency is 3.95 eV in the ab plane and 2.15 along c, with a root mean square of 3.46. On their own k-mesh, these sums have 0.19 states per eV and atom at the Fermi level.", "The resistivity times λ is 21.4 × 10⁻¹⁶ Ω m² in the ab plane and 62.3 along c, with a harmonic mean of 27.4."]}, "run_times": {"this_property": ["r²SCAN single point with band energies, 5 runs (20 atoms, 144 k-points): from 23 s (bands at 40 k-points) to 2.1 min (bands at 320 k-points) on 16 vCPUs (Intel Xeon), summing to 5.6 min.", "BoltzTraP2, band interpolation and Boltzmann transport, 3 runs (20 atoms, 8 bands): from 5 s (40 irreducible k-points) to 6 s (180 irreducible k-points) on 4 vCPUs (AMD EPYC), summing to 16 s.", "Together these used 91 vCPU-minutes."]}}